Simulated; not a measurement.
{"series": "Pairs of an interstitial H with a defect between the sites in monoclinic ZrO2, at the charge +1", "what_changes": "the partner", "about": "These values are gathered from the members' own records, and the series may have further members that aren't given here. A pair of members is compared in the methods that have both. The methods disagree on it if two put it in opposite orders, each by more than any stated margin, and it's otherwise too close to tell if one is within that margin. Signs are counted likewise. A percentage is null where the mean size is within the margin. Agreement between methods doesn't show that they're right.", "quantities": [{"quantity": "the relaxation volume with the Fermi level tied to the conduction band's edge, in Å³", "methods_and_checks": ["Plane-wave PAW DFT, from supercells' stresses, with each method on its own lattice. Against measurements, and as a share of their mean size, HSE06 missed the volumes of 12 dopants in Si, Ge, GaAs and diamond by 20% on average, the pressure shifts of 16 levels in Si, Ge, GaAs and InP by 19%, and the traceless dipoles of 6 defects in Si and diamond by 26%, with every clear sign right. Most of those levels' shifts are largely the band's own. No other host was checked, and so no oxide or nitride."], "members": [{"member": "an interstitial F", "HSE06": 1.1, "DD-r²SCAN": 1.0, "r²SCAN": 0.7}, {"member": "an interstitial O", "HSE06": 2.9, "DD-r²SCAN": 2.5, "r²SCAN": 2.7}], "agreement": {"margin": 0.7, "all methods": {"on_each_member's_sign": {"agree": 1, "disagree": 0, "too_close_to_tell": 1}, "on_each_pair's_order": {"agree": 1, "disagree": 0}}, "DD-r²SCAN against HSE06": {"on_each_member's_sign": {"agree": 2, "disagree": 0}, "on_each_pair's_order": {"agree": 1, "disagree": 0}, "mean_difference": -0.25, "mean_absolute_difference_as_percent_of_the_mean_size": 12.5, "mean_absolute_difference_in_changes_between_members_as_percent_of_their_mean_size": 16.7}, "r²SCAN against HSE06": {"on_each_member's_sign": {"agree": 1, "disagree": 0, "too_close_to_tell": 1}, "on_each_pair's_order": {"agree": 1, "disagree": 0}, "mean_difference": -0.3, "mean_absolute_difference_as_percent_of_the_mean_size": 15.0, "mean_absolute_difference_in_changes_between_members_as_percent_of_their_mean_size": 11.1}}}]}